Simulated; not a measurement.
{"material": "P6₃/mmc PtSb(10-11) on P2₁/m HfSe₃(001)", "family": "metals on semiconductors and insulators", "design": {"substrate": "HfSe3", "film": "PtSb", "fit": 1}, "method": "One abrupt interface between two stoichiometric slabs in vacuum, at 0 K, with the film strained to the substrate. Indices are on the axes of each space group's standard setting. Each crystal was relaxed beforehand in r²SCAN+rVV10 in VASP. The learned potential PET-MAD ranked its faces and endings, and with D3 chose the arrangement, and but for magnetic metals and some other magnets set the film's thinning and inner displacements and each slab's far face, which DFT holds as they are. r²SCAN+rVV10 in our DFT code (PAW, 480 eV, dipole correction) relaxed up to 6 Å on each side of the interface, and the same atoms of each slab alone, for up to three pairs of endings. The values are those of the pair with the highest work of separation less the cost of its two cuts, which is the potential's. Band edges are those of the unstrained bulk crystals in HSE06, plus any spin–orbit shift from r²SCAN in VASP, lined up by the atoms' potentials in each slab's middle, and followed to the interface along any field there.", "check_against_measurements": {"summary": "The barriers were compared with published measurements on 249 pairs, whatever face was measured and with a pair's two barriers related by its measured gap, and were 0.45 eV off for electrons and 0.53 for holes (root mean square), with the largest misses on wide gaps. Their differences between two substrates under one metal beat predicting none, though for electrons only narrowly without the gaps of over 5 eV, but those between two metals on one substrate didn't: they were 0.44 eV off against 0.38, though 70% of those measured at 0.2 eV or more had the right sign. The works were compared with those of 62 pairs, mostly from liquid drops on ceramics or glass and then raised by 28% (the median by which the solid metals' calculated surface energies exceed their liquids' measured surface tensions), and were 0.76 J/m² too high on average, most of all on nitrides, SiC and diamond, and their differences were worse than predicting none (1.04 against 0.54 J/m²). The dipole is unchecked. Where two metals' barriers were calculated to differ by 0.65 eV or more, the measured difference was typically a third of that, so a ranking of metals is the calculation's, and may not hold in real contacts. The 25 electron barriers that were calculated at 0.6 eV or less, with 1.5 eV or more for holes, were 0.5 eV too low on average. About a fifth of the library was added after this comparison: most of its magnets, ordered alloys and semimetals, every crystal of over 24 atoms, and those with Pr, Nd or a noble gas. Eleven electron barriers with those metals, seven of them Cr's, were then 0.77 eV off, or 0.43 without Cr on BN, which was 2.2 eV too low. Three more were stopped unfinished.", "properties": {"electron barrier": {"bar": "missed, with an error in a change of substrate of 0.63 eV, against a bar of 0.40 and 1.31 for predicting no change", "least_change_taken_as_resolved": "0.65 eV"}, "hole barrier": {"bar": "missed, with an error in a change of substrate of 0.80 eV, against a bar of 0.40 and 1.71 for predicting no change", "least_change_taken_as_resolved": "0.8 eV"}}, "failed": {"a barrier's change between two metals on one substrate": "an error of 0.44 eV, against a bar of 0.40 and 0.38 for predicting no change", "work of separation": "an error in a change of 1.04 J/m², against a bar of 0.45 and 0.54 for predicting no change"}}, "known_limit": "Against measurements of liquid metals on crystals with a gap, this method's works of separation did worse than predicting no change. They are those of ideal, clean faces, and can be many times the measured ones, above all on diamond, SiC and nitrides. Where a line on other endings gives only their values, their warnings weren't printed. Such an ending may have a field, charge in its bands, next to no gap or rearranged atoms, as about half of those in a test of junctions did.", "warnings": ["Nothing tests whether the two crystals would react, or whether this interface could be grown. Other faces, endings or oxygen contents can give very different values."], "substrate": {"formula": "HfSe3", "space_group": "P2_1/m", "lattice_lengths_A": [5.377, 3.723, 9.495], "face": "(001)", "cells_in_the_ending": 1, "outer_planes_before_relaxing": "Se₂, Hf at 1.6 Å, Se at 2.6 Å", "hse06_gap_eV": 0.83, "r2scan_rvv10_gap_without_spin_orbit_coupling_eV": 0.45, "spin_orbit_coupling_included": true, "bare_ionisation_energy_eV": 5.62, "bare_electron_affinity_eV": 4.8}, "film": {"formula": "PtSb", "space_group": "P6_3/mmc", "lattice_lengths_A": [4.16, 4.16, 5.52], "face": "(10-11)", "cells_in_the_ending": 1, "outer_planes_before_relaxing": "Pt, PtSb at 1.4 Å, Sb at 1.8 Å", "note": "The lattice lengths are the unstrained crystal's, and the bare levels the strained film's.", "bare_work_function_eV": 4.98}, "fit": "5 cells of PtSb(10-11) on 7 of HfSe₃(001), with [01-1-1] along [120], in 140.1 Å² and 248 atoms; the film is strained by +4.9% and −2.6% in the plane and −0.5% along its normal", "values": {"electron_barrier_eV": 0.38, "hole_barrier_eV": 0.44, "work_of_separation_J_per_m2": 0.8, "shortest_distance_across_A": 2.47, "interface_dipole_eV": -0.2}, "standard_errors": {}, "definitions": {"electron_barrier_eV": "The substrate's conduction edge less the Fermi level.", "hole_barrier_eV": "The Fermi level less the substrate's valence edge.", "work_of_separation_J_per_m2": "The energy to part the interface into two relaxed slabs, with the film still strained.", "shortest_distance_across_A": "The shortest distance between an atom of the substrate and one of the film.", "interface_dipole_eV": "How far joining raises the film's levels against the substrate's, from where a common vacuum level puts them."}, "search": ["the learned potential PET-MAD, with D3's dispersion, relaxed 32 placings of 2 pairs of endings, and has a work of separation of 0.85 J/m² for this one", "HfSe₃ ends, before relaxing and in one cell of its face, in Se₂, Hf at 1.6 Å, Se at 2.6 Å", "PtSb ends, before relaxing and in one cell of its face, in Pt, PtSb at 1.4 Å, Sb at 1.8 Å"], "other_endings": ["in the same DFT with PtSb ending in PtSb, Sb at 0.5 Å, Pt at 1.8 Å, which ranks 0.37 J/m² behind: electron barrier 0.43 eV, hole barrier 0.39 eV, dipole −0.58 eV and work of separation 0.45 J/m² (its joined cell's furthest atom, of Pt, moved 0.43 Å)"], "bonding": "shortest distance across 2.47 Å (Pt–Se, the film's atom first); contacts within 1.17 times their covalent radii and 0.7 Å of both atoms' shortest: Pt–Se 5.7 per nm² at 2.47–2.62 Å", "structure": {"cell_A": [[-7.446, 5.377, 0.0], [-11.169, -10.753, 0.0], [0.0, 0.0, 51.2]], "symbols": "Se Se Hf Se Se Hf Se Se Se Se Hf Se Se Hf Se Se Se Se Hf Se Se Hf Se Se Se Se Hf Se Se Hf Se Se Se Se Hf Se Se Hf Se Se Se Se Hf Se Se Hf Se Se Se Se Hf Se Se Hf Se Se Se Se Hf Se Se Hf Se Se Se Se Hf Se Se Hf Se Se Se Se Hf Se Se Hf Se Se Se Se Hf Se Se Hf Se Se Se Se Hf Se Se Hf Se Se Se Se Hf Se Se Hf Se Se Se Se Hf Se Se Hf Se Se Se Se Hf Se Se Hf Se Se Se Se Hf Se Se Hf Se Se Se Se Hf Se Se Hf Se Se Se Se Hf Se Se Hf Se Se Se Se Hf Se Se Hf Se Se Se Se Hf Se Se Hf Se Se Se Se Hf Se Se Hf Se Se Sb Pt Sb Pt Sb Pt Sb Pt Sb Pt Sb Pt Sb Pt Sb Pt Sb Pt Sb Pt Sb Pt Sb Pt Sb Pt Sb Pt Sb Pt Sb Pt Sb Pt Sb Pt Sb Pt Sb Pt Sb Pt Sb Pt Sb Pt Sb Pt Sb Pt Sb Pt Sb Pt Sb Pt Sb Pt Sb Pt Sb Pt Sb Pt Sb Pt Sb Pt Sb Pt Sb Pt Sb Pt Sb Pt Sb Pt Sb Pt", "substrate_atoms": 168, "positions_from_the_learned_potential_A": [[-6.51, -5.59, 6.87], [-13.97, -3.23, 6.89], [-12.1, -4.42, 8.49], [-12.1, -1.73, 9.48], [-13.96, -4.42, 10.46], [-13.96, -1.73, 11.44], [-12.1, -2.92, 13.04], [-12.1, -0.56, 13.07], [-13.96, -4.36, 16.28], [-13.96, -2.0, 16.32], [-12.1, -3.19, 17.91], [-12.1, -0.5, 18.89], [-13.96, -3.19, 19.88], [-6.52, -5.88, 20.86], [-12.1, -1.69, 22.46], [-12.1, -4.71, 22.49], [-13.96, -3.13, 25.7], [-6.52, -6.14, 25.73], [-12.1, -1.96, 27.33], [-12.09, -4.64, 28.32], [-13.97, -1.94, 29.26], [-14.0, -4.62, 30.25], [-12.14, -0.49, 31.77], [-12.12, -3.33, 31.77], [-10.24, -0.21, 6.87], [-10.24, -3.23, 6.89], [-8.38, -4.42, 8.49], [-8.38, -1.73, 9.48], [-10.24, -4.42, 10.46], [-10.24, -1.73, 11.44], [-8.38, -2.92, 13.04], [-8.38, -0.56, 13.07], [-10.24, -4.36, 16.28], [-10.24, -2.0, 16.32], [-8.38, -3.19, 17.91], [-8.38, -0.5, 18.89], [-10.24, -3.19, 19.88], [-10.24, -0.5, 20.86], [-8.38, -1.69, 22.46], [-8.38, -4.71, 22.49], [-10.24, -3.13, 25.7], [-10.24, -0.77, 25.73], [-8.38, -1.96, 27.33], [-8.36, -4.63, 28.29], [-10.23, -1.95, 29.27], [-10.18, -4.6, 30.26], [-8.41, -0.64, 31.82], [-8.39, -3.36, 31.93], [-2.79, -0.21, 6.87], [-10.24, 2.14, 6.89], [-8.38, 0.96, 8.49], [-8.38, 3.65, 9.48], [-10.24, 0.96, 10.46], [-2.79, -1.73, 11.44], [-8.38, 2.45, 13.04], [-0.93, -0.56, 13.07], [-10.24, 1.01, 16.28], [-2.79, -2.0, 16.32], [-8.38, 2.18, 17.91], [-0.93, -0.5, 18.89], [-10.24, 2.18, 19.88], [-2.79, -0.5, 20.86], [-8.38, 3.68, 22.46], [-8.38, 0.67, 22.49], [-10.24, 2.24, 25.7], [-2.79, -0.77, 25.73], [-8.38, 3.42, 27.33], [-8.37, 0.73, 28.34], [-2.78, -1.98, 29.31], [-10.2, 0.71, 30.32], [-0.94, -0.78, 31.77], [-8.38, 2.0, 31.94], [-6.51, -0.21, 6.87], [-6.52, -3.23, 6.89], [-4.66, -4.42, 8.49], [-4.65, -1.73, 9.48], [-6.52, -4.42, 10.46], [-6.52, -1.73, 11.44], [-4.65, -2.92, 13.04], [-4.65, -0.56, 13.07], [-6.52, -4.36, 16.28], [-6.52, -2.0, 16.32], [-4.65, -3.19, 17.91], [-4.65, -0.5, 18.89], [-6.52, -3.19, 19.88], [-6.52, -0.5, 20.86], [-4.65, -1.69, 22.46], [-12.1, 0.67, 22.49], [-6.52, -3.13, 25.7], [-6.52, -0.77, 25.73], [-4.65, -1.96, 27.33], [-12.08, 0.74, 28.35], [-6.53, -1.94, 29.27], [-6.54, -4.57, 30.3], [-4.63, -0.6, 31.86], [-4.66, -3.13, 31.8], [-17.68, -5.59, 6.87], [-6.52, 2.14, 6.89], [-4.66, 0.96, 8.49], [-15.82, -7.1, 9.48], [-6.52, 0.96, 10.46], [-6.52, 3.65, 11.44], [-4.65, 2.45, 13.04], [-15.82, -5.94, 13.07], [-6.52, 1.01, 16.28], [-6.52, 3.38, 16.32], [-4.65, 2.18, 17.91], [-15.82, -5.88, 18.89], [-6.52, 2.18, 19.88], [-17.68, -5.88, 20.86], [-15.82, -7.07, 22.46], [-4.65, 0.67, 22.49], [-6.52, 2.24, 25.7], [-6.52, 4.61, 25.73], [-15.82, -7.34, 27.33], [-4.65, 0.73, 28.36], [-6.51, 3.4, 29.28], [-6.52, 0.71, 30.36], [-15.75, -5.86, 31.9], [-4.74, 2.19, 31.87], [-13.96, -5.59, 6.87], [-13.97, -8.61, 6.89], [-12.1, -9.79, 8.49], [-12.1, -7.1, 9.48], [-2.79, 0.96, 10.46], [-13.96, -7.11, 11.44], [-12.1, -8.3, 13.04], [-12.1, -5.94, 13.07], [-2.79, 1.01, 16.28], [-13.96, -7.38, 16.32], [-12.1, -8.57, 17.91], [-12.1, -5.88, 18.89], [-13.96, -8.57, 19.88], [-13.96, -5.88, 20.86], [-12.1, -7.07, 22.46], [-0.93, 0.67, 22.49], [-13.96, -8.51, 25.7], [-13.96, -6.14, 25.73], [-12.1, -7.34, 27.33], [-12.1, -10.04, 28.37], [-13.96, -7.35, 29.33], [-2.79, 0.7, 30.35], [-12.05, -5.82, 31.81], [-12.06, -8.7, 31.86], [-10.24, -5.59, 6.87], [-10.24, -8.61, 6.89], [-15.83, -4.42, 8.49], [-8.38, -7.1, 9.48], [-10.24, -9.8, 10.46], [-10.24, -7.11, 11.44], [-15.82, -2.92, 13.04], [-8.38, -5.94, 13.07], [-10.24, -9.74, 16.28], [-10.24, -7.38, 16.32], [-15.82, -3.19, 17.91], [-8.38, -5.88, 18.89], [-10.24, -8.57, 19.88], [-10.24, -5.88, 20.86], [-8.38, -7.07, 22.46], [-15.82, -4.71, 22.49], [-10.24, -8.51, 25.7], [-10.24, -6.14, 25.73], [-8.38, -7.34, 27.33], [-15.86, -4.65, 28.32], [-10.23, -7.33, 29.29], [-17.68, -4.67, 30.38], [-8.37, -5.86, 31.83], [-15.77, -3.35, 31.83], [-8.69, 3.35, 44.33], [-3.3, -0.17, 43.96], [-4.44, -2.58, 43.99], [-0.88, 0.24, 42.7], [-3.23, -0.16, 41.35], [-4.57, -2.6, 41.21], [-7.41, 3.56, 41.04], [-9.74, 3.16, 39.69], [-4.66, -2.65, 38.4], [-7.51, 3.56, 38.22], [-2.14, 0.02, 38.04], [-4.52, -0.43, 36.76], [-7.55, 3.67, 35.36], [-2.29, 0.05, 35.37], [-3.47, -2.43, 35.07], [-11.32, -10.26, 33.75], [-7.94, -0.96, 44.33], [-10.01, 0.9, 43.96], [-11.14, -1.51, 43.99], [-7.58, 1.32, 42.7], [-9.93, 0.92, 41.35], [-11.27, -1.52, 41.21], [-6.67, -0.74, 41.04], [-9.0, -1.14, 39.69], [-11.33, -1.53, 38.38], [-6.77, -0.78, 38.19], [-8.77, 1.11, 37.99], [-11.08, 0.68, 36.67], [-6.8, -0.78, 35.32], [-8.71, 1.18, 35.28], [-10.14, -1.36, 35.0], [-6.5, 1.73, 33.69], [-7.2, -5.26, 44.33], [-9.26, -3.4, 43.96], [-10.4, -5.81, 43.99], [-6.84, -2.98, 42.7], [-9.19, -3.38, 41.35], [-10.52, -5.82, 41.21], [-5.92, -5.04, 41.04], [-8.26, -5.44, 39.69], [-10.62, -5.83, 38.4], [-5.97, -5.09, 38.16], [-8.04, -3.21, 37.98], [-10.41, -3.58, 36.71], [-5.98, -5.21, 35.37], [-8.13, -3.22, 35.29], [-9.37, -5.66, 34.99], [-5.83, -2.95, 33.99], [-13.9, -4.18, 44.33], [-8.52, -7.7, 43.96], [-17.1, -4.74, 43.99], [-13.54, -1.91, 42.7], [-8.45, -7.68, 41.35], [-17.22, -4.75, 41.21], [-12.63, -3.97, 41.04], [-14.96, -4.37, 39.69], [-17.34, -4.75, 38.42], [-12.69, -3.96, 38.21], [-14.75, -2.11, 38.02], [-9.68, -7.88, 36.78], [-12.87, -3.97, 35.48], [-14.88, -2.17, 35.3], [-16.34, -4.54, 34.97], [-12.51, -1.87, 33.88], [-13.16, -8.48, 44.33], [-15.22, -6.63, 43.96], [-5.18, 1.72, 43.99], [-12.79, -6.21, 42.7], [-15.15, -6.61, 41.35], [-5.31, 1.71, 41.21], [-11.88, -8.27, 41.04], [-3.04, 2.09, 39.69], [-5.43, 1.68, 38.41], [-11.96, -8.29, 38.22], [-14.03, -6.41, 38.0], [-16.43, -6.78, 36.77], [-12.06, -8.33, 35.48], [-14.24, -6.37, 35.27], [-4.34, 1.92, 35.14], [-11.8, -6.05, 34.25]], "relaxed_positions_A": [[-6.51, -5.59, 6.87], [-13.97, -3.23, 6.89], [-12.1, -4.42, 8.49], [-12.1, -1.73, 9.48], [-13.96, -4.42, 10.46], [-13.96, -1.73, 11.44], [-12.1, -2.92, 13.04], [-12.1, -0.56, 13.07], [-13.96, -4.36, 16.28], [-13.96, -2.0, 16.32], [-12.1, -3.19, 17.91], [-12.1, -0.5, 18.89], [-13.96, -3.19, 19.88], [-6.52, -5.88, 20.86], [-12.1, -1.69, 22.46], [-12.1, -4.71, 22.49], [-13.96, -3.13, 25.7], [-6.52, -6.14, 25.73], [-12.1, -1.96, 27.33], [-12.11, -4.64, 28.33], [-13.98, -1.94, 29.27], [-14.01, -4.62, 30.28], [-12.13, -0.51, 31.76], [-12.11, -3.34, 31.78], [-10.24, -0.21, 6.87], [-10.24, -3.23, 6.89], [-8.38, -4.42, 8.49], [-8.38, -1.73, 9.48], [-10.24, -4.42, 10.46], [-10.24, -1.73, 11.44], [-8.38, -2.92, 13.04], [-8.38, -0.56, 13.07], [-10.24, -4.36, 16.28], [-10.24, -2.0, 16.32], [-8.38, -3.19, 17.91], [-8.38, -0.5, 18.89], [-10.24, -3.19, 19.88], [-10.24, -0.5, 20.86], [-8.38, -1.69, 22.46], [-8.38, -4.71, 22.49], [-10.24, -3.13, 25.7], [-10.24, -0.77, 25.73], [-8.38, -1.96, 27.33], [-8.36, -4.64, 28.29], [-10.23, -1.95, 29.27], [-10.19, -4.61, 30.26], [-8.4, -0.61, 31.81], [-8.4, -3.36, 31.89], [-2.79, -0.21, 6.87], [-10.24, 2.14, 6.89], [-8.38, 0.96, 8.49], [-8.38, 3.65, 9.48], [-10.24, 0.96, 10.46], [-2.79, -1.73, 11.44], [-8.38, 2.45, 13.04], [-0.93, -0.56, 13.07], [-10.24, 1.01, 16.28], [-2.79, -2.0, 16.32], [-8.38, 2.18, 17.91], [-0.93, -0.5, 18.89], [-10.24, 2.18, 19.88], [-2.79, -0.5, 20.86], [-8.38, 3.68, 22.46], [-8.38, 0.67, 22.49], [-10.24, 2.24, 25.7], [-2.79, -0.77, 25.73], [-8.38, 3.42, 27.33], [-8.36, 0.74, 28.33], [-2.79, -1.97, 29.3], [-10.2, 0.72, 30.3], [-0.93, -0.77, 31.73], [-8.4, 2.04, 31.91], [-6.51, -0.21, 6.87], [-6.52, -3.23, 6.89], [-4.66, -4.42, 8.49], [-4.65, -1.73, 9.48], [-6.52, -4.42, 10.46], [-6.52, -1.73, 11.44], [-4.65, -2.92, 13.04], [-4.65, -0.56, 13.07], [-6.52, -4.36, 16.28], [-6.52, -2.0, 16.32], [-4.65, -3.19, 17.91], [-4.65, -0.5, 18.89], [-6.52, -3.19, 19.88], [-6.52, -0.5, 20.86], [-4.65, -1.69, 22.46], [-12.1, 0.67, 22.49], [-6.52, -3.13, 25.7], [-6.52, -0.77, 25.73], [-4.65, -1.96, 27.33], [-12.09, 0.74, 28.34], [-6.52, -1.94, 29.27], [-6.54, -4.59, 30.29], [-4.64, -0.6, 31.87], [-4.67, -3.17, 31.8], [-17.68, -5.59, 6.87], [-6.52, 2.14, 6.89], [-4.66, 0.96, 8.49], [-15.82, -7.1, 9.48], [-6.52, 0.96, 10.46], [-6.52, 3.65, 11.44], [-4.65, 2.45, 13.04], [-15.82, -5.94, 13.07], [-6.52, 1.01, 16.28], [-6.52, 3.38, 16.32], [-4.65, 2.18, 17.91], [-15.82, -5.88, 18.89], [-6.52, 2.18, 19.88], [-17.68, -5.88, 20.86], [-15.82, -7.07, 22.46], [-4.65, 0.67, 22.49], [-6.52, 2.24, 25.7], [-6.52, 4.61, 25.73], [-15.82, -7.34, 27.33], [-4.65, 0.73, 28.36], [-6.51, 3.41, 29.27], [-6.51, 0.72, 30.36], [-15.8, -5.88, 31.89], [-4.73, 2.2, 31.87], [-13.96, -5.59, 6.87], [-13.97, -8.61, 6.89], [-12.1, -9.79, 8.49], [-12.1, -7.1, 9.48], [-2.79, 0.96, 10.46], [-13.96, -7.11, 11.44], [-12.1, -8.3, 13.04], [-12.1, -5.94, 13.07], [-2.79, 1.01, 16.28], [-13.96, -7.38, 16.32], [-12.1, -8.57, 17.91], [-12.1, -5.88, 18.89], [-13.96, -8.57, 19.88], [-13.96, -5.88, 20.86], [-12.1, -7.07, 22.46], [-0.93, 0.67, 22.49], [-13.96, -8.51, 25.7], [-13.96, -6.14, 25.73], [-12.1, -7.34, 27.33], [-12.12, -10.04, 28.35], [-13.96, -7.34, 29.32], [-2.8, 0.71, 30.36], [-12.06, -5.85, 31.85], [-12.06, -8.7, 31.85], [-10.24, -5.59, 6.87], [-10.24, -8.61, 6.89], [-15.83, -4.42, 8.49], [-8.38, -7.1, 9.48], [-10.24, -9.8, 10.46], [-10.24, -7.11, 11.44], [-15.82, -2.92, 13.04], [-8.38, -5.94, 13.07], [-10.24, -9.74, 16.28], [-10.24, -7.38, 16.32], [-15.82, -3.19, 17.91], [-8.38, -5.88, 18.89], [-10.24, -8.57, 19.88], [-10.24, -5.88, 20.86], [-8.38, -7.07, 22.46], [-15.82, -4.71, 22.49], [-10.24, -8.51, 25.7], [-10.24, -6.14, 25.73], [-8.38, -7.34, 27.33], [-15.84, -4.65, 28.31], [-10.24, -7.33, 29.28], [-17.68, -4.67, 30.33], [-8.37, -5.86, 31.84], [-15.81, -3.35, 31.82], [-8.67, 3.37, 44.38], [-3.28, -0.15, 44.01], [-4.42, -2.56, 44.03], [-0.86, 0.27, 42.75], [-3.21, -0.13, 41.4], [-4.54, -2.57, 41.26], [-7.39, 3.58, 41.08], [-9.72, 3.19, 39.74], [-4.66, -2.66, 38.43], [-7.53, 3.57, 38.22], [-2.16, 0.02, 38.11], [-4.52, -0.44, 36.81], [-7.52, 3.67, 35.34], [-2.25, 0.01, 35.48], [-3.46, -2.45, 35.13], [-11.4, -10.27, 33.75], [-7.92, -0.93, 44.38], [-9.98, 0.93, 44.01], [-11.12, -1.48, 44.03], [-7.56, 1.34, 42.75], [-9.91, 0.94, 41.4], [-11.25, -1.5, 41.26], [-6.65, -0.72, 41.08], [-8.98, -1.12, 39.74], [-11.33, -1.55, 38.42], [-6.82, -0.79, 38.14], [-8.79, 1.11, 38.05], [-11.06, 0.66, 36.71], [-6.77, -0.78, 35.31], [-8.66, 1.19, 35.36], [-10.11, -1.37, 35.07], [-6.51, 1.71, 33.68], [-7.18, -5.23, 44.38], [-9.24, -3.38, 44.01], [-10.38, -5.79, 44.03], [-6.81, -2.96, 42.75], [-9.17, -3.36, 41.4], [-10.5, -5.8, 41.26], [-5.9, -5.02, 41.08], [-8.23, -5.42, 39.74], [-10.62, -5.85, 38.43], [-6.0, -5.1, 38.16], [-8.07, -3.21, 38.07], [-10.41, -3.61, 36.75], [-5.95, -5.21, 35.39], [-8.05, -3.23, 35.42], [-9.31, -5.64, 35.0], [-5.8, -2.98, 34.0], [-13.88, -4.16, 44.38], [-8.49, -7.68, 44.01], [-17.08, -4.71, 44.03], [-13.52, -1.88, 42.75], [-8.42, -7.66, 41.4], [-17.2, -4.72, 41.26], [-12.6, -3.94, 41.08], [-14.94, -4.34, 39.74], [-17.32, -4.76, 38.44], [-12.72, -3.99, 38.21], [-14.8, -2.12, 38.09], [-9.7, -7.89, 36.77], [-12.88, -3.96, 35.49], [-14.83, -2.14, 35.41], [-16.35, -4.55, 35.02], [-12.47, -1.86, 33.91], [-13.14, -8.46, 44.38], [-15.2, -6.6, 44.01], [-5.16, 1.74, 44.03], [-12.77, -6.19, 42.75], [-15.13, -6.58, 41.4], [-5.29, 1.73, 41.26], [-11.86, -8.24, 41.08], [-3.02, 2.11, 39.74], [-5.44, 1.69, 38.46], [-11.99, -8.34, 38.2], [-14.06, -6.42, 38.05], [-16.44, -6.79, 36.79], [-12.08, -8.3, 35.45], [-14.18, -6.4, 35.36], [-4.36, 1.88, 35.19], [-11.72, -5.98, 34.29]], "largest_force_eV_per_A": 0.027}, "run_times": ["structure search with the learned potential PET-MAD and D3 (248 atoms): 557 s on 16 vCPUs (AMD EPYC).", "r²SCAN+rVV10 potentials and edges of a bulk crystal in our DFT code (8 atoms): 6 s on 16 vCPUs (AMD EPYC).", "HSE06 band edges of a bulk crystal in our DFT code (8 atoms): 15 s on 16 vCPUs (AMD EPYC).", "r²SCAN+rVV10 relaxation of a slab in our DFT code, 2 runs (248 atoms): 1,176 to 1,244 s each on 60 vCPUs (AMD EPYC).", "r²SCAN+rVV10 single point of a slab in our DFT code, 2 runs (248 atoms): 549 to 620 s each on 60 vCPUs (AMD EPYC).", "r²SCAN+rVV10 relaxation of a slab in our DFT code, 3 runs (80 to 168 atoms): 75 to 498 s each on 16 vCPUs (AMD EPYC).", "r²SCAN+rVV10 single point of a slab in our DFT code, 3 runs (80 to 168 atoms): 63 to 1,018 s each on 16 vCPUs (AMD EPYC).", "r²SCAN+rVV10 relaxation of a slab in our DFT code, with no result as it stopped with an error, 4 runs: 450 to 1,143 s each on 16 vCPUs (AMD EPYC, Intel Xeon)."]}